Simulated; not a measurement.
{"formula": "Sr3Ir7Ga2", "space_group": "R-3m", "property": "orbital make-up of the electronic states", "method": {"name": "r²SCAN, with Löwdin's projections of the states", "program": "our DFT code", "known_error": "In our tests on 61 crystals, our DFT code and VASP agreed within 0.05 eV on a centre and 1 point on a share nine times in ten, but another choice of orbitals often changes a share by 10 to 60% of itself, and typically moves a centre by 0.1 eV, or by 0.3 for an early metal's d and 0.7 for a metal's p."}, "notes": ["Our DFT code projects the states on free atoms' orbitals, made orthogonal by Löwdin's method, and our own script averages over energy, so counts and shares are approximate.", "A shell's centre is the mean energy of the middle 80% of its filled states, over all its element's atoms, and its marks are the means around their 10% and 90% points. Its count includes its share of the bonds, so a formally empty shell has one too.", "Energies are from the Fermi level, and states are counted down to −12 eV, or −17 for Ga 4s and Ga 4p. A shell may have gaps between its marks, so its centre is a mean and needn't be a level. Weight in a distant band can pull a mark far out, and the centre too.", "Densities of states are of both spins, and are converged to about 5%, except beside narrow peaks and in dips. Those at the Fermi level are averaged over about 0.1 eV, so beside a steep edge they take in its tail.", "The rest of the states lies in shells that aren't named, such as most elements' outer s, or in no orbital, as between the atoms. Most metals' empty p shells aren't projected on, so their neighbours' counts and shares take in part of that weight.", "The empty d shell of Sr is projected on for the shares, and not for the counts.", "The d shell of Sr is wide enough to take in part of the neighbours' states, so its weight at the Fermi level can be too high.", "These states are calculated without spin–orbit coupling, which would split Ir 5d."], "structure": {"cell": {"a": 5.539, "c": 24.754}, "sites": [["Sr", "3a", 0, 0, 0], ["Sr", "6c", 0, 0, 0.1398], ["Ir", "3b", 0, 0, 0.5], ["Ir", "18h", 0.1632, 0.8368, 0.2526], ["Ga", "6c", 0, 0, 0.336]], "relaxed_in": "r²SCAN", "starting_structure": "a guess, made by putting other elements into another crystal's structure, and relaxing or resizing it with learned potentials"}, "values": {"filled_shells": {"Ir 5d": {"electrons_per_atom": 8.2, "centre_eV": -2.57, "lower_mark_eV": -4.8, "upper_mark_eV": -0.6}, "Ga 4s": {"electrons_per_atom": 1.2, "centre_eV": -7.25, "lower_mark_eV": -9.3, "upper_mark_eV": -2.4}, "Ga 4p": {"electrons_per_atom": 2.2, "centre_eV": -3.92, "lower_mark_eV": -7.1, "upper_mark_eV": -1.2}}, "states_at_the_fermi_level_per_eV_per_atom": 0.4, "mean_states_per_eV_per_atom_in_ranges_from_the_fermi_level": {"−1.5 to 0 eV": 1.03, "−0.3 to 0 eV": 0.59, "0 to 0.3 eV": 0.4, "0 to 1.5 eV": 0.48}, "shares_at_the_fermi_level_percent": {"Ir 5d": 77, "Sr 4d": 10, "Ga 4p": 6, "Ga 4s": 1, "the rest": 6}, "states_at_the_fermi_level_per_eV_per_atom_of_its_element": {"Sr 4d": 0.15, "Ir 5d": 0.53, "Ga 4s": 0.027, "Ga 4p": 0.15}}, "ground_state": {"method": "r²SCAN", "program": "our DFT code", "energy_above_hull_meV_per_atom": 0, "magnetic_order": "none"}, "notes_on_the_results": {"notes": ["Within 1.5 eV of the Fermi level the density of states, per eV and atom and averaged over about 0.1 eV, is highest (1.63) at −0.65 eV. Within 1.5 eV of the Fermi level it is lowest (0.30) at the upper end of that range.", "The remaining notes are on the crystal's structure and ground state.", "Spin–orbit coupling takes the ground state's density of states at the Fermi level from 0.40 to 0.50 per eV per atom."]}, "run_times": {"this_property": ["Our DFT code, r²SCAN single point with density of states, 2 runs (12 atoms, 8×8×8 k-mesh, 14×14×14 k-mesh for the density of states): 41 to 44 s each on 16 vCPUs (AMD EPYC).", "Of these, the runs added for the analysis of the shells (methods run: r²SCAN) used 11 vCPU-minutes.", "Of these, the runs added for the analysis of the Fermi level (methods run: r²SCAN) used 12 vCPU-minutes.", "A calculation may also rest on runs that weren't added for it."]}}